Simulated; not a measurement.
{"formula": "Cs3US4", "space_group": "P2/c", "property": "effective masses", "method": {"name": "r²SCAN+rVV10 without spin–orbit coupling or phonons, as the bare bands' conductivity masses, averaged over each edge's carriers at 300 K", "program": "The DFT code and BoltzTraP2 26.3.1"}, "notes": ["A carrier's mass is the harmonic mean over directions.", "The distance to the next band is the least at one k-point, among the states within 0.1 eV of the edge.", "The moments are held in their order, which a real crystal may have lost at 300 K. Another order, even of nearly the same energy, can halve or double a heavy mass.", "Values are capped at 50 mₑ. A heavier mass is only rough, and the interpolation's noise can make it far too light.", "In reality an actinide's 5f bands are much changed by spin–orbit coupling and by correlation, which are left out, so the figures for any edge that is made of them are only a rough guide.", "Coordinates of k are in the reciprocal axes of the conventional cell.", "The remaining notes are on the crystal's structure and ground state.", "A partly filled 5f shell has several states in r²SCAN, and a calculation can end in one that is up to 0.1 eV per atom above the lowest, with another gap and another ranking of the magnetic orders.", "The ground state's moments on uranium are the spins alone, without the orbital moments that spin–orbit coupling brings. The real moments on uranium, and their order, may be quite different, or they may vanish.", "r²SCAN puts the filled 5f levels of uranium too high and the empty ones too low, so the real gap may be much wider than r²SCAN's.", "With spin–orbit coupling a gap in r²SCAN+rVV10 is usually too narrow, so it needn't be nearer the real one than the gap without.", "r²SCAN+rVV10 can choose the wrong magnetic order, or give one to a crystal that really has none."], "caution": "Some of these results are doubtful; see the notes after them.", "values": {"electron_mass_mₑ": "over 50", "electron_masses_by_direction_mₑ": {"at 19° from c": "over 50", "at 19° from the normal to the bc plane": "over 50", "along b": "over 50"}, "electron_density_of_states_mass_mₑ": 20, "effective_density_of_conduction_states_at_300_K_per_cm3": 2.3e+21, "conduction_bottom_at": "zone-boundary point k = (0.5, 0.5, 0)", "distance_to_the_next_conduction_band_of_its_spin_eV": 0.06, "hole_mass_mₑ": "over 50", "hole_masses_by_direction_mₑ": {"along [101]": 34, "along b": 47, "at 8° from [10−1]": "over 50"}, "hole_density_of_states_mass_mₑ": 15, "effective_density_of_valence_states_at_300_K_per_cm3": 1.5e+21, "valence_top_at": "zone-boundary point k = (0.5, 0.5, 0)", "distance_to_the_next_valence_band_of_its_spin_eV": 0.44}, "structure": {"cell": {"a": 8.395, "b": 9.422, "c": 7.362, "beta": 108.26}, "sites": [["Cs", "2e", 0, 0.1, 0.25], ["Cs", "2e", 0, 0.6131, 0.25], ["Cs", "2f", 0.5, 0.3951, 0.25], ["U", "2f", 0.5, 0.8915, 0.25], ["S", "4g", 0.2935, 0.2965, 0.563], ["S", "4g", 0.3292, 0.0945, 0.0067]], "relaxed_in": "r²SCAN+rVV10", "starting_structure": "a guess, made by putting other elements into another crystal's structure, and relaxing or resizing it with learned potentials"}, "ground_state": {"method": "r²SCAN+rVV10", "program": "dft", "energy_above_hull_meV_per_atom": 0, "magnetic_order": "antiferromagnetic"}, "notes_on_the_results": {"notes": ["Electrons, whose edge lies at the zone-boundary point k = (0.5, 0.5, 0): 63 mₑ at 19° from c, 200 at 19° from the normal to the bc plane and 710 along b, with a harmonic mean of 130. Their density-of-states mass, with all bands and valleys, is 20.3 mₑ. At the edge's own wavevector, the next band of its spin lies 0.14 eV higher. Among the states within 0.1 eV of the edge, that vertical distance falls to about 0.06 eV.", "Holes, whose edge lies at the zone-boundary point k = (0.5, 0.5, 0): 34.3 mₑ along [101], 46.6 along b and 9200 at 8° from [10−1], with a harmonic mean of 59. Their density-of-states mass, with all bands and valleys, is 15.3 mₑ. At the edge's own wavevector, the next band of its spin lies 0.46 eV lower. Among the states within 0.1 eV of the edge, that vertical distance falls to about 0.44 eV.", "The gap of these bands, 1.24 eV, is well under HSE06's, 2.45, so their edges may be other states than the real ones, or have other shapes.", "The remaining notes are on the crystal's structure and ground state.", "Learned potentials relaxed some other structures of this formula and put them higher, and DFT didn't calculate them, so one may still be lower."], "on_the_method": {"known_error": "We have no test on magnets or on bands as narrow as its electrons' and holes', whose masses depend strongly on the functional, and whose real carriers often hop as small polarons."}}, "run_times": {"this_property": ["r²SCAN+rVV10 single point with band energies, 4 runs (16 atoms, 72 k-points, spin-polarised): from 34 s (bands at 60 k-points) to 2.7 min (bands at 320 k-points) on 16 vCPUs, summing to 5.5 min.", "BoltzTraP2, band interpolation and Boltzmann transport (16 atoms, 16 bands, 68 irreducible k-points): 4 s on 4 vCPUs (Intel Xeon).", "Together these used 88 vCPU-minutes."]}}